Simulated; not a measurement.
{"material": "P4₂/nmc HfO₂(100) on Ia-3 Sc₂O₃(110)", "family": "junctions of semiconductors and insulators", "design": {"substrate": "Sc2O3", "film": "HfO2 P4_2/nmc", "fit": 1}, "method": "One abrupt interface between two stoichiometric slabs in vacuum, at 0 K, with the film strained to the substrate. Indices are on the axes of each space group's standard setting. Each crystal was relaxed beforehand in r²SCAN+rVV10 in VASP. The learned potential PET-MAD ranked its faces and endings, and with D3 chose the arrangement, and but for magnetic metals and some other magnets set the film's thinning and inner displacements and each slab's far face, which DFT holds as they are. r²SCAN+rVV10 in our DFT code (PAW, 480 eV, dipole correction) relaxed up to 6 Å on each side of the interface, and the same atoms of each slab alone, for up to three pairs of endings. The values are those of the pair with the highest work of separation less the cost of its two cuts, which is the potential's less what the bare slabs gain in DFT. Band edges are those of the unstrained bulk crystals in HSE06, plus any spin–orbit shift from r²SCAN in VASP, lined up by the atoms' potentials in each slab's middle, and followed to the interface along any field there.", "check_against_measurements": {"summary": "The valence offsets were compared with published measurements on 103 pairs, whatever face was measured, and the conduction offsets on 40, many of them derived from measured gaps. They were 0.91 and 0.93 eV off (root mean square). Half of the valence offsets were within 0.38 eV, but 19 missed by over 1 eV, and the worst by 3.9 eV. Sorted afterwards, those with a face that is said to be made neutral by a partly filled plane, or with a warning of a field, did no better than predicting no change, and those with a gap of over 6 eV were about 1.2 eV off. The work and the dipole are unchecked. About a fifth of the library was added after this comparison: most of its magnets, ordered alloys and semimetals, every crystal of over 24 atoms, and those with Pr, Nd or a noble gas.", "properties": {"valence offset": {"bar": "missed, with a mean error in a change of 0.92 eV, against a bar of 0.35 and 1.76 for predicting no change", "least_change_taken_as_resolved": "0.95 eV"}, "conduction offset": {"bar": "missed, with a mean error in a change of 0.70 eV, against a bar of 0.35 and 1.42 for predicting no change", "least_change_taken_as_resolved": "0.95 eV"}}}, "warnings": ["Only those faces of Sc₂O₃ that have small cells were tried, so it may have one of lower energy.", "Nothing tests how far the two crystals would react in time, or whether this interface could be grown. Other faces, endings or oxygen contents can give very different values."], "substrate": {"formula": "Sc2O3", "space_group": "Ia-3", "lattice_lengths_A": [9.841, 9.841, 9.841], "face": "(110)", "cells_in_the_ending": 1, "outer_planes_before_relaxing": "ScO₃, Sc₃O₂ at 0.4 Å, O at 0.6 Å, Sc₃O₃ at 2.0 Å", "on_the_relaxed_bare_face": "each element's outermost atom lies at a depth of 0.0 Å for O and 0.3 Å for Sc", "hse06_gap_eV": 5.69, "r2scan_rvv10_gap_without_spin_orbit_coupling_eV": 4.42, "spin_orbit_coupling_included": false, "bare_ionisation_energy_eV": 6.65, "bare_electron_affinity_eV": 0.97}, "film": {"formula": "HfO2", "space_group": "P4_2/nmc", "lattice_lengths_A": [3.564, 3.564, 5.152], "face": "(100)", "cells_in_the_ending": 1, "outer_planes_before_relaxing": "HfO₂, HfO₂ at 1.8 Å", "on_the_relaxed_bare_face": "each element's outermost atom lies at a depth of 0.0 Å for O and 0.3 Å for Hf", "note": "The lattice lengths are the unstrained crystal's, and the bare levels the strained film's.", "hse06_gap_eV": 6.3, "r2scan_rvv10_gap_without_spin_orbit_coupling_eV": 5.16, "spin_orbit_coupling_included": true, "bare_ionisation_energy_eV": 6.96, "bare_electron_affinity_eV": 0.66}, "fit": "4 cells of HfO₂(100) on 1 of Sc₂O₃(110), with [021] along [1-1-1], in 68.5 Å² and 252 atoms; the film is strained by −2.4% and −4.5% in the plane and +2.5% along its normal", "values": {"valence_offset_eV": -0.05, "conduction_offset_eV": 0.57, "work_of_separation_J_per_m2": 3.33, "shortest_distance_across_A": 2.04, "interface_dipole_eV": 0.26, "alignment": "between types I and II, as the two valence edges are nearly level"}, "standard_errors": {"work_of_separation_J_per_m2": 0.02, "valence_offset_eV": 0.1, "conduction_offset_eV": 0.1, "interface_dipole_eV": 0.02}, "definitions": {"valence_offset_eV": "The film's valence edge less the substrate's.", "conduction_offset_eV": "The film's conduction edge less the substrate's.", "work_of_separation_J_per_m2": "The energy to part the interface into two relaxed slabs, with the film still strained.", "shortest_distance_across_A": "The shortest distance between an atom of the substrate and one of the film.", "interface_dipole_eV": "How far joining raises the film's levels against the substrate's, from where a common vacuum level puts them.", "standard_errors": "Rough allowances for tied endings, a field in a slab, charge in r²SCAN's bands or a semimetal's gap on the k-mesh. They aren't statistical, and leave out the method's own error."}, "search": ["the learned potential PET-MAD, with D3's dispersion, relaxed 32 placings of 2 pairs of endings, and has a work of separation of 3.40 J/m² for this one", "Sc₂O₃ ends, before relaxing and in one cell of its face, in ScO₃, Sc₃O₂ at 0.4 Å, O at 0.6 Å, Sc₃O₃ at 2.0 Å", "HfO₂ ends, before relaxing and in one cell of its face, in HfO₂, HfO₂ at 1.8 Å"], "other_endings": ["in the same DFT with Sc₂O₃ ending in Sc₃O₃, ScO₃ at 0.4 Å, ScO₃ at 1.8 Å, Sc₃O₂ at 2.1 Å, which ranks 0.05 J/m² behind: valence offset −0.24 eV, conduction offset +0.38 eV, dipole +0.22 eV and work of separation 3.28 J/m², with a bare ionisation energy of 6.50 eV for Sc₂O₃ and O–Sc nearest across (its joined cell's furthest atom, of O, moved 0.51 Å)", "another pair of endings ties with the first, in this ranking or in the potential's alone, so its values could have come first"], "bonding": "shortest distance across 2.04 Å (O–Sc, the film's atom first); contacts within 1.17 times their covalent radii and 0.7 Å of both atoms' shortest: O–Sc 11.7 per nm² at 2.04–2.26 Å, Hf–O 8.8 per nm² at 2.06–2.24 Å", "structure": {"cell_A": [[8.523, 0.0, 0.0], [-2.841, 8.035, 0.0], [0.0, 0.0, 53.76]], "symbols": "Sc O O O Sc Sc O O O Sc O Sc O O Sc Sc O Sc O O Sc O O O Sc Sc O O O Sc O Sc O O Sc Sc O Sc O O Sc O O O Sc Sc O O O Sc O Sc O O Sc Sc O Sc O O Sc O O O Sc Sc O O O Sc O Sc O O Sc Sc O Sc O O Sc O O O Sc Sc O O O Sc O Sc O O Sc Sc O Sc O O Sc O O O Sc Sc O O O Sc O Sc O O Sc Sc O Sc O O Hf O O Hf O O Hf O O Hf O O Hf O O Hf O O Hf O O Hf O O Hf O O Hf O O Hf O O Hf O O Hf O O Hf O O Hf O O Hf O O Hf O O Hf O O Hf O O Hf O O Hf O O Hf O O Hf O O Hf O O Hf O O Hf O O Hf O O Hf O O Hf O O Hf O O Hf O O Hf O O Hf O O Hf O O Hf O O Hf O O Hf O O Hf O O Hf O O Hf O O Hf O O Hf O O Hf O O Hf O O", "substrate_atoms": 120, "positions_from_the_learned_potential_A": [[4.63, 2.94, 7.27], [0.31, 6.83, 7.15], [0.88, 1.27, 7.15], [5.25, 0.99, 7.24], [7.33, 1.28, 7.46], [1.64, 5.37, 7.43], [4.83, 7.36, 7.51], [6.53, 3.29, 7.47], [3.57, 4.7, 7.31], [-1.62, 7.32, 7.6], [0.82, 4.05, 8.63], [4.08, 0.16, 8.65], [3.53, 2.27, 8.79], [6.37, 5.71, 8.94], [1.43, 2.04, 8.96], [4.32, 6.02, 8.89], [2.2, 6.37, 9.06], [-1.22, 3.91, 9.25], [-0.64, 1.82, 9.32], [2.02, 0.05, 9.31], [1.65, 4.88, 10.53], [4.86, 7.3, 10.57], [4.85, 0.72, 10.56], [3.78, 4.79, 10.64], [4.06, 2.74, 10.77], [-1.64, 6.75, 10.74], [6.09, 3.16, 10.83], [1.9, 2.85, 10.9], [-0.4, 5.02, 10.9], [6.89, 1.13, 10.99], [-0.67, 7.93, 12.14], [4.06, 6.17, 12.21], [1.9, 5.99, 12.21], [-0.41, 2.16, 12.39], [-1.42, 4.02, 12.46], [4.26, 0.0, 12.46], [6.09, 5.88, 12.53], [1.62, 1.87, 12.71], [3.78, 2.05, 12.71], [6.35, 0.1, 12.78], [-1.22, 6.89, 13.95], [6.09, 3.02, 14.04], [3.78, 5.22, 14.04], [-0.41, 4.89, 14.11], [1.62, 5.31, 14.2], [7.31, 1.29, 14.2], [1.9, 3.25, 14.29], [0.82, 7.31, 14.36], [0.82, 0.73, 14.36], [4.06, 3.16, 14.45], [3.66, 8.03, 15.62], [6.9, 4.16, 15.69], [-2.17, 6.26, 15.69], [3.51, 1.68, 15.86], [4.26, 6.03, 15.94], [1.42, 2.01, 15.94], [-0.67, 2.34, 16.01], [1.62, 7.89, 16.19], [2.17, 5.8, 16.19], [4.86, 4.02, 16.26], [7.31, 0.86, 17.43], [2.02, 3.29, 17.51], [-0.82, 4.74, 17.52], [0.94, 0.77, 17.59], [-1.62, 6.74, 17.68], [4.06, 2.73, 17.68], [0.41, 7.17, 17.77], [4.74, 6.84, 17.84], [5.27, 1.0, 17.84], [1.22, 5.17, 17.93], [5.01, 3.92, 19.1], [1.22, 2.15, 19.17], [7.58, 1.97, 19.17], [2.43, 6.17, 19.34], [4.26, 0.0, 19.42], [-1.42, 4.02, 19.42], [3.25, 1.86, 19.49], [4.46, 5.88, 19.67], [-1.9, 6.07, 19.67], [0.67, 4.12, 19.74], [4.46, 2.87, 20.91], [0.41, 7.04, 20.99], [0.94, 1.2, 21.0], [5.27, 0.87, 21.07], [7.31, 1.29, 21.16], [1.62, 5.31, 21.16], [4.74, 7.27, 21.25], [6.5, 3.29, 21.32], [3.66, 4.74, 21.32], [-1.62, 7.17, 21.41], [0.83, 4.03, 22.56], [4.05, 0.14, 22.65], [3.49, 2.24, 22.62], [6.37, 5.69, 22.81], [1.41, 2.02, 22.87], [4.26, 6.02, 22.91], [2.18, 6.36, 22.97], [-1.19, 3.88, 23.11], [7.86, 1.79, 23.11], [2.02, 0.01, 23.22], [1.64, 4.91, 24.4], [4.9, 7.29, 24.45], [4.8, 0.74, 24.46], [3.76, 4.81, 24.57], [4.05, 2.75, 24.56], [-1.62, 6.72, 24.59], [6.11, 3.13, 24.67], [1.85, 2.84, 24.75], [-0.38, 5.0, 24.77], [6.84, 1.1, 24.78], [-0.75, 7.9, 26.12], [4.09, 6.19, 26.25], [1.87, 5.96, 26.26], [-0.47, 2.02, 26.33], [-1.37, 3.95, 26.3], [4.26, 0.05, 26.55], [6.14, 5.76, 26.34], [1.57, 1.84, 26.55], [3.71, 2.12, 26.49], [6.31, 0.1, 26.47], [-1.17, 7.38, 46.28], [0.91, 1.28, 46.61], [5.21, 7.35, 46.53], [1.66, 2.33, 44.9], [2.4, 0.37, 44.69], [-1.86, 6.4, 44.66], [-1.35, 7.12, 42.72], [0.66, 0.92, 42.75], [4.9, 6.92, 42.86], [1.48, 2.09, 40.99], [2.27, 0.19, 40.99], [-1.97, 6.24, 40.99], [-1.37, 7.09, 39.16], [0.69, 0.95, 39.16], [4.93, 6.95, 39.16], [1.48, 2.09, 37.34], [2.27, 0.19, 37.34], [-1.97, 6.24, 37.34], [-1.37, 7.09, 35.51], [0.69, 0.95, 35.51], [4.93, 6.95, 35.51], [1.48, 2.09, 33.68], [2.27, 0.19, 33.68], [-1.97, 6.24, 33.68], [-1.33, 7.12, 31.82], [0.58, 1.03, 31.81], [5.03, 6.9, 31.84], [1.44, 2.08, 29.99], [2.36, 0.31, 30.39], [-1.85, 6.26, 29.87], [-1.49, 6.87, 27.88], [0.9, 0.82, 28.3], [4.91, 7.06, 28.17], [1.67, 5.37, 46.28], [0.91, 7.31, 46.61], [-0.47, 5.34, 46.53], [4.5, 0.32, 44.9], [2.4, 6.4, 44.69], [0.99, 4.4, 44.66], [1.49, 5.11, 42.72], [0.66, 6.95, 42.75], [-0.78, 4.92, 42.86], [4.32, 0.08, 40.99], [2.27, 6.21, 40.99], [0.87, 4.23, 40.99], [1.47, 5.08, 39.16], [0.69, 6.98, 39.16], [-0.75, 4.94, 39.16], [4.32, 0.08, 37.34], [2.27, 6.21, 37.34], [0.87, 4.23, 37.34], [1.47, 5.08, 35.51], [0.69, 6.98, 35.51], [-0.75, 4.94, 35.51], [4.32, 0.08, 33.68], [2.27, 6.21, 33.68], [0.87, 4.23, 33.68], [1.49, 5.04, 31.91], [0.78, 6.92, 31.86], [-0.82, 4.99, 31.84], [4.32, 0.06, 30.04], [2.38, 6.21, 29.82], [0.86, 4.27, 30.1], [1.55, 5.19, 28.23], [0.56, 7.12, 28.3], [-0.51, 4.87, 27.99], [7.36, 1.35, 46.28], [6.6, 3.29, 46.61], [5.21, 1.33, 46.53], [-1.19, 4.34, 44.9], [-0.44, 2.38, 44.69], [6.67, 0.38, 44.66], [7.17, 1.09, 42.72], [6.34, 2.93, 42.75], [4.9, 0.9, 42.86], [-1.36, 4.09, 40.99], [-0.57, 2.2, 40.99], [6.55, 0.21, 40.99], [7.15, 1.06, 39.16], [6.37, 2.96, 39.16], [4.93, 0.92, 39.16], [-1.36, 4.09, 37.34], [-0.57, 2.2, 37.34], [6.55, 0.21, 37.34], [7.15, 1.06, 35.51], [6.37, 2.96, 35.51], [4.93, 0.92, 35.51], [-1.36, 4.09, 33.68], [-0.57, 2.2, 33.68], [6.55, 0.21, 33.68], [7.11, 1.07, 31.89], [6.4, 2.97, 31.79], [4.88, 0.98, 31.86], [-1.31, 4.16, 29.98], [-0.62, 2.28, 29.73], [6.62, 0.21, 30.12], [7.16, 1.06, 28.15], [6.21, 3.09, 27.89], [5.02, 0.97, 28.36], [4.51, 3.36, 46.28], [3.76, 5.3, 46.61], [2.37, 3.34, 46.53], [4.5, 6.35, 44.9], [5.24, 4.39, 44.69], [3.83, 2.39, 44.66], [4.33, 3.1, 42.72], [3.5, 4.94, 42.75], [2.06, 2.91, 42.86], [4.32, 6.1, 40.99], [5.11, 4.2, 40.99], [3.71, 2.22, 40.99], [4.31, 3.07, 39.16], [3.53, 4.97, 39.16], [2.09, 2.93, 39.16], [4.32, 6.1, 37.34], [5.11, 4.2, 37.34], [3.71, 2.22, 37.34], [4.31, 3.07, 35.51], [3.53, 4.97, 35.51], [2.09, 2.93, 35.51], [4.32, 6.1, 33.68], [5.11, 4.2, 33.68], [3.71, 2.22, 33.68], [4.3, 3.1, 31.85], [3.52, 5.01, 31.82], [2.11, 2.92, 31.89], [4.43, 6.18, 29.99], [5.13, 4.23, 30.0], [3.6, 2.32, 30.0], [4.25, 3.04, 28.25], [3.65, 4.93, 27.88], [1.9, 3.12, 28.11]], "relaxed_positions_A": [[4.63, 2.94, 7.27], [0.31, 6.83, 7.15], [0.88, 1.27, 7.15], [5.25, 0.99, 7.24], [7.33, 1.28, 7.46], [1.64, 5.37, 7.43], [4.83, 7.36, 7.51], [6.53, 3.29, 7.47], [3.57, 4.7, 7.31], [-1.62, 7.32, 7.6], [0.82, 4.05, 8.63], [4.08, 0.16, 8.65], [3.53, 2.27, 8.79], [6.37, 5.71, 8.94], [1.43, 2.04, 8.96], [4.32, 6.02, 8.89], [2.2, 6.37, 9.06], [-1.22, 3.91, 9.25], [-0.64, 1.82, 9.32], [2.02, 0.05, 9.31], [1.65, 4.88, 10.53], [4.86, 7.3, 10.57], [4.85, 0.72, 10.56], [3.78, 4.79, 10.64], [4.06, 2.74, 10.77], [-1.64, 6.75, 10.74], [6.09, 3.16, 10.83], [1.9, 2.85, 10.9], [-0.4, 5.02, 10.9], [6.89, 1.13, 10.99], [-0.67, 7.93, 12.14], [4.06, 6.17, 12.21], [1.9, 5.99, 12.21], [-0.41, 2.16, 12.39], [-1.42, 4.02, 12.46], [4.26, 0.0, 12.46], [6.09, 5.88, 12.53], [1.62, 1.87, 12.71], [3.78, 2.05, 12.71], [6.35, 0.1, 12.78], [-1.22, 6.89, 13.95], [6.09, 3.02, 14.04], [3.78, 5.22, 14.04], [-0.41, 4.89, 14.11], [1.62, 5.31, 14.2], [7.31, 1.29, 14.2], [1.9, 3.25, 14.29], [0.82, 7.31, 14.36], [0.82, 0.73, 14.36], [4.06, 3.16, 14.45], [3.66, 8.03, 15.62], [6.9, 4.16, 15.69], [-2.17, 6.26, 15.69], [3.51, 1.68, 15.86], [4.26, 6.03, 15.94], [1.42, 2.01, 15.94], [-0.67, 2.34, 16.01], [1.62, 7.89, 16.19], [2.17, 5.8, 16.19], [4.86, 4.02, 16.26], [7.31, 0.86, 17.43], [2.02, 3.29, 17.51], [-0.82, 4.74, 17.52], [0.94, 0.77, 17.59], [-1.62, 6.74, 17.68], [4.06, 2.73, 17.68], [0.41, 7.17, 17.77], [4.74, 6.84, 17.84], [5.27, 1.0, 17.84], [1.22, 5.17, 17.93], [5.01, 3.92, 19.1], [1.22, 2.15, 19.17], [7.58, 1.97, 19.17], [2.43, 6.17, 19.34], [4.26, 0.0, 19.42], [-1.42, 4.02, 19.42], [3.25, 1.86, 19.49], [4.46, 5.88, 19.67], [-1.9, 6.07, 19.67], [0.67, 4.12, 19.74], [4.46, 2.87, 20.91], [0.41, 7.04, 20.99], [0.94, 1.2, 21.0], [5.27, 0.87, 21.07], [7.31, 1.29, 21.16], [1.62, 5.31, 21.16], [4.74, 7.27, 21.25], [6.5, 3.29, 21.32], [3.66, 4.74, 21.32], [-1.62, 7.17, 21.41], [0.83, 4.03, 22.57], [4.05, 0.14, 22.65], [3.49, 2.24, 22.62], [6.36, 5.69, 22.81], [1.41, 2.02, 22.87], [4.26, 6.02, 22.91], [2.18, 6.36, 22.98], [-1.2, 3.87, 23.11], [7.86, 1.78, 23.11], [2.02, 0.01, 23.22], [1.64, 4.91, 24.41], [4.9, 7.29, 24.46], [4.79, 0.73, 24.47], [3.76, 4.81, 24.58], [4.04, 2.75, 24.57], [-1.62, 6.72, 24.59], [6.1, 3.13, 24.68], [1.85, 2.83, 24.76], [-0.38, 5.0, 24.77], [6.84, 1.11, 24.79], [-0.75, 7.89, 26.13], [4.09, 6.19, 26.25], [1.87, 5.96, 26.27], [-0.47, 2.02, 26.34], [-1.37, 3.95, 26.3], [4.26, 0.05, 26.56], [6.13, 5.76, 26.34], [1.57, 1.85, 26.56], [3.71, 2.12, 26.5], [6.3, 0.1, 26.48], [-1.17, 7.38, 46.3], [0.92, 1.28, 46.62], [5.21, 7.36, 46.54], [1.66, 2.33, 44.91], [2.4, 0.38, 44.7], [-1.85, 6.41, 44.67], [-1.35, 7.12, 42.73], [0.66, 0.93, 42.76], [4.91, 6.93, 42.87], [1.48, 2.09, 41.0], [2.27, 0.19, 41.0], [-1.97, 6.24, 41.0], [-1.37, 7.1, 39.17], [0.69, 0.96, 39.17], [4.93, 6.96, 39.17], [1.48, 2.09, 37.35], [2.27, 0.19, 37.35], [-1.97, 6.24, 37.35], [-1.37, 7.1, 35.52], [0.69, 0.96, 35.52], [4.93, 6.96, 35.52], [1.48, 2.09, 33.7], [2.27, 0.19, 33.7], [-1.97, 6.24, 33.7], [-1.33, 7.13, 31.83], [0.59, 1.03, 31.82], [5.03, 6.9, 31.85], [1.43, 2.08, 30.0], [2.36, 0.31, 30.4], [-1.86, 6.26, 29.88], [-1.49, 6.87, 27.88], [0.9, 0.82, 28.32], [4.91, 7.06, 28.16], [1.68, 5.37, 46.3], [0.92, 7.31, 46.62], [-0.47, 5.35, 46.54], [4.5, 0.32, 44.91], [2.4, 6.4, 44.7], [0.99, 4.4, 44.67], [1.49, 5.11, 42.73], [0.66, 6.96, 42.76], [-0.77, 4.92, 42.87], [4.32, 0.08, 41.0], [2.27, 6.22, 41.0], [0.87, 4.24, 41.0], [1.47, 5.09, 39.17], [0.69, 6.98, 39.17], [-0.75, 4.95, 39.17], [4.32, 0.08, 37.35], [2.27, 6.22, 37.35], [0.87, 4.24, 37.35], [1.47, 5.09, 35.52], [0.69, 6.98, 35.52], [-0.75, 4.95, 35.52], [4.32, 0.08, 33.7], [2.27, 6.22, 33.7], [0.87, 4.24, 33.7], [1.49, 5.04, 31.91], [0.78, 6.92, 31.88], [-0.81, 4.99, 31.85], [4.32, 0.06, 30.05], [2.37, 6.21, 29.84], [0.86, 4.28, 30.11], [1.55, 5.2, 28.25], [0.56, 7.12, 28.32], [-0.52, 4.87, 28.0], [7.36, 1.36, 46.3], [6.6, 3.29, 46.62], [5.21, 1.33, 46.54], [-1.18, 4.34, 44.91], [-0.44, 2.38, 44.7], [6.67, 0.38, 44.67], [7.17, 1.1, 42.73], [6.34, 2.94, 42.76], [4.91, 0.9, 42.87], [-1.36, 4.1, 41.0], [-0.57, 2.2, 41.0], [6.55, 0.22, 41.0], [7.16, 1.07, 39.17], [6.37, 2.97, 39.17], [4.93, 0.93, 39.17], [-1.36, 4.1, 37.35], [-0.57, 2.2, 37.35], [6.55, 0.22, 37.35], [7.16, 1.07, 35.52], [6.37, 2.97, 35.52], [4.93, 0.93, 35.52], [-1.36, 4.1, 33.7], [-0.57, 2.2, 33.7], [6.55, 0.22, 33.7], [7.11, 1.07, 31.9], [6.4, 2.97, 31.8], [4.89, 0.98, 31.87], [-1.31, 4.17, 29.99], [-0.63, 2.28, 29.76], [6.63, 0.2, 30.12], [7.16, 1.07, 28.16], [6.22, 3.09, 27.9], [5.02, 0.97, 28.38], [4.52, 3.36, 46.3], [3.76, 5.3, 46.62], [2.37, 3.34, 46.54], [4.5, 6.35, 44.91], [5.24, 4.39, 44.7], [3.83, 2.39, 44.67], [4.33, 3.11, 42.73], [3.5, 4.95, 42.76], [2.07, 2.91, 42.87], [4.32, 6.11, 41.0], [5.11, 4.21, 41.0], [3.71, 2.23, 41.0], [4.32, 3.08, 39.17], [3.53, 4.98, 39.17], [2.09, 2.94, 39.17], [4.32, 6.11, 37.35], [5.11, 4.21, 37.35], [3.71, 2.23, 37.35], [4.32, 3.08, 35.52], [3.53, 4.98, 35.52], [2.09, 2.94, 35.52], [4.32, 6.11, 33.7], [5.11, 4.21, 33.7], [3.71, 2.23, 33.7], [4.3, 3.1, 31.85], [3.52, 5.01, 31.84], [2.11, 2.93, 31.9], [4.43, 6.18, 29.99], [5.14, 4.22, 30.01], [3.6, 2.32, 30.01], [4.25, 3.04, 28.27], [3.65, 4.94, 27.9], [1.9, 3.12, 28.13]], "largest_force_eV_per_A": 0.067}, "run_times": ["structure search with the learned potential PET-MAD and D3 (252 atoms): 743 s on 16 vCPUs (AMD EPYC).", "r²SCAN+rVV10 potentials and edges of a bulk crystal in our DFT code, 2 runs (6 to 40 atoms): 4 to 10 s each on 16 vCPUs (AMD EPYC, Intel Xeon).", "HSE06 band edges of a bulk crystal in our DFT code (40 atoms): 41 s on 60 vCPUs (AMD EPYC).", "HSE06 band edges of a bulk crystal in our DFT code (6 atoms): 7 s on 16 vCPUs (AMD EPYC).", "r²SCAN+rVV10 relaxation of a slab in our DFT code, 5 runs (120 to 252 atoms): 50 to 702 s each on 16 vCPUs (AMD EPYC, Intel Xeon).", "r²SCAN+rVV10 single point of a slab in our DFT code, 2 runs (252 atoms): 753 to 822 s each on 60 vCPUs (Intel Xeon).", "r²SCAN+rVV10 single point of a slab in our DFT code, 3 runs (120 to 132 atoms): 110 to 244 s each on 16 vCPUs (AMD EPYC, Intel Xeon)."]}